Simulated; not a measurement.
{"material": "Fm-3m PrH₂(110) on Pnma Sr₂Sn(100)", "family": "metals on semiconductors and insulators", "design": {"substrate": "Sr2Sn", "film": "PrH2", "fit": 1}, "method": "One abrupt interface between two stoichiometric slabs in vacuum, at 0 K, with the film strained to the substrate. Indices are on the axes of each space group's standard setting. Each crystal was relaxed beforehand in r²SCAN+rVV10 in VASP. The learned potential PET-MAD ranked its faces and endings, and with D3 chose the arrangement, and but for magnetic metals and some other magnets set the film's thinning and inner displacements and each slab's far face, which DFT holds as they are. r²SCAN+rVV10 in our DFT code (PAW, 480 eV, dipole correction) relaxed up to 6 Å on each side of the interface, and the same atoms of each slab alone, for up to three pairs of endings. The values are those of the pair with the highest work of separation less the cost of its two cuts, which is the potential's less what the bare slabs gain in DFT. Band edges are those of the unstrained bulk crystals in HSE06, plus any spin–orbit shift from r²SCAN in VASP, lined up by the atoms' potentials in each slab's middle, and followed to the interface along any field there.", "check_against_measurements": {"summary": "The barriers were compared with published measurements on 249 pairs, whatever face was measured and with a pair's two barriers related by its measured gap, and were 0.45 eV off for electrons and 0.53 for holes (root mean square), with the largest misses on wide gaps. Their differences between two substrates under one metal beat predicting none, though for electrons only narrowly without the gaps of over 5 eV, but those between two metals on one substrate didn't: they were 0.44 eV off against 0.38, though 70% of those measured at 0.2 eV or more had the right sign. The works were compared with those of 62 pairs, mostly from liquid drops on ceramics or glass and then raised by 28% (the median by which the solid metals' calculated surface energies exceed their liquids' measured surface tensions), and were 0.76 J/m² too high on average, most of all on nitrides, SiC and diamond, and their differences were worse than predicting none (1.04 against 0.54 J/m²). The dipole is unchecked. Where two metals' barriers were calculated to differ by 0.65 eV or more, the measured difference was typically a third of that, so a ranking of metals is the calculation's, and may not hold in real contacts. The 25 electron barriers that were calculated at 0.6 eV or less, with 1.5 eV or more for holes, were 0.5 eV too low on average. About a fifth of the library was added after this comparison: most of its magnets, ordered alloys and semimetals, every crystal of over 24 atoms, and those with Pr, Nd or a noble gas. Eleven electron barriers with those metals, seven of them Cr's, were then 0.77 eV off, or 0.43 without Cr on BN, which was 2.2 eV too low. Three more were stopped unfinished.", "properties": {"electron barrier": {"bar": "missed, with an error in a change of substrate of 0.63 eV, against a bar of 0.40 and 1.31 for predicting no change", "least_change_taken_as_resolved": "0.65 eV"}, "hole barrier": {"bar": "missed, with an error in a change of substrate of 0.80 eV, against a bar of 0.40 and 1.71 for predicting no change", "least_change_taken_as_resolved": "0.8 eV"}}, "failed": {"a barrier's change between two metals on one substrate": "an error of 0.44 eV, against a bar of 0.40 and 0.38 for predicting no change", "work of separation": "an error in a change of 1.04 J/m², against a bar of 0.45 and 0.54 for predicting no change"}}, "known_limit": "Against measurements of liquid metals on crystals with a gap, this method's works of separation did worse than predicting no change. They are those of ideal, clean faces, and can be many times the measured ones, above all on diamond, SiC and nitrides.", "warnings": ["The 4f electrons of Pr are held in the core, as for a trivalent atom, by pslibrary's PAW files with an added f projector that was set by agreement with VASP.", "Nothing tests how far the two crystals would react in time, or whether this interface could be grown. Other faces, endings or oxygen contents can give very different values."], "substrate": {"formula": "Sr2Sn", "space_group": "Pnma", "lattice_lengths_A": [8.388, 5.35, 10.078], "face": "(100)", "cells_in_the_ending": 1, "outer_planes_before_relaxing": "Sr, Sr at 1.1 Å, Sn₂ at 1.9 Å, Sr at 2.7 Å", "on_the_relaxed_bare_face": "each element's outermost atom lies at a depth of 0.0 Å for Sr and 1.3 Å for Sn", "hse06_gap_eV": 0.53, "r2scan_rvv10_gap_without_spin_orbit_coupling_eV": 0.47, "spin_orbit_coupling_included": true, "bare_ionisation_energy_eV": 2.36, "bare_electron_affinity_eV": 1.83}, "film": {"formula": "PrH2", "space_group": "Fm-3m", "lattice_lengths_A": [5.542, 5.542, 5.542], "face": "(110)", "cells_in_the_ending": 1, "outer_planes_before_relaxing": "PrH₂, PrH₂ at 2.0 Å", "on_the_relaxed_bare_face": "each element's outermost atom lies at a depth of 0.0 Å for H and 0.2 Å for Pr", "note": "The lattice lengths are the unstrained crystal's, and the bare levels the strained film's.", "bare_work_function_eV": 1.81}, "fit": "5 cells of PrH₂(110) on 2 of Sr₂Sn(100), with [001] along [010], in 107.8 Å² and 162 atoms; the film is strained by +2.9% and −3.5% in the plane and +0.8% along its normal", "values": {"electron_barrier_eV": 0.2, "hole_barrier_eV": 0.33, "work_of_separation_J_per_m2": 1.17, "shortest_distance_across_A": 2.4, "interface_dipole_eV": -0.22}, "standard_errors": {}, "definitions": {"electron_barrier_eV": "The substrate's conduction edge less the Fermi level.", "hole_barrier_eV": "The Fermi level less the substrate's valence edge.", "work_of_separation_J_per_m2": "The energy to part the interface into two relaxed slabs, with the film still strained.", "shortest_distance_across_A": "The shortest distance between an atom of the substrate and one of the film.", "interface_dipole_eV": "How far joining raises the film's levels against the substrate's, from where a common vacuum level puts them."}, "search": ["the learned potential PET-MAD, with D3's dispersion, relaxed 32 placings, and has a work of separation of 1.29 J/m² for this one", "Sr₂Sn ends, before relaxing and in one cell of its face, in Sr, Sr at 1.1 Å, Sn₂ at 1.9 Å, Sr at 2.7 Å", "PrH₂ ends, before relaxing and in one cell of its face, in PrH₂, PrH₂ at 2.0 Å", "the potential has no spin, and was given La in place of Pr"], "other_endings": [], "bonding": "shortest distance across 2.40 Å (H–Sr, the film's atom first); contacts within 1.17 times their covalent radii and 0.7 Å of both atoms' shortest: H–Sr 7.4 per nm² at 2.40–2.50 Å, Pr–Sn 1.9 per nm² at 3.41–3.43 Å, Pr–Sr 1.9 per nm² at 4.20–4.42 Å", "structure": {"cell_A": [[5.35, 0.0, 0.0], [0.0, 20.155, 0.0], [0.0, 0.0, 50.4]], "symbols": "Sr Sr Sn Sn Sr Sr Sr Sr Sn Sn Sr Sr Sr Sr Sn Sn Sr Sr Sr Sr Sn Sn Sr Sr Sr Sr Sn Sn Sr Sr Sr Sr Sn Sn Sr Sr Sr Sr Sn Sn Sr Sr Sr Sr Sn Sn Sr Sr Sr Sr Sn Sn Sr Sr Sr Sr Sn Sn Sr Sr Sr Sr Sn Sn Sr Sr Sr Sr Sn Sn Sr Sr Pr H H Pr H H Pr H H Pr H H Pr H H Pr H H Pr H H Pr H H Pr H H Pr H H Pr H H Pr H H Pr H H Pr H H Pr H H Pr H H Pr H H Pr H H Pr H H Pr H H Pr H H Pr H H Pr H H Pr H H Pr H H Pr H H Pr H H Pr H H Pr H H Pr H H", "substrate_atoms": 72, "positions_from_the_learned_potential_A": [[1.34, 8.2, 7.21], [1.34, 4.12, 7.7], [4.02, 6.24, 8.48], [1.34, 1.13, 8.93], [4.02, 9.5, 9.65], [4.02, 3.24, 10.62], [1.35, 6.86, 11.08], [1.34, 0.74, 12.24], [4.01, 9.0, 13.02], [1.34, 3.96, 13.04], [4.01, 5.78, 13.82], [4.01, 1.82, 14.95], [1.34, 8.25, 15.3], [1.34, 4.3, 16.44], [4.01, 6.12, 17.21], [1.34, 1.08, 17.23], [4.01, 9.33, 18.01], [4.01, 3.21, 19.14], [1.34, 6.86, 19.5], [1.34, 0.74, 20.63], [4.01, 9.0, 21.41], [1.34, 3.96, 21.43], [4.01, 5.78, 22.21], [4.01, 1.82, 23.34], [1.34, 8.25, 23.69], [1.34, 4.3, 24.82], [4.01, 6.12, 25.6], [1.34, 1.08, 25.62], [4.01, 9.3, 26.49], [4.02, 3.17, 27.44], [1.33, 6.73, 28.08], [1.33, 0.6, 28.85], [4.02, 8.94, 30.26], [1.33, 3.77, 29.83], [4.01, 5.47, 30.89], [4.01, 1.65, 31.21], [1.34, 18.28, 7.21], [1.34, 14.2, 7.7], [4.02, 16.32, 8.48], [1.34, 11.2, 8.93], [4.02, 19.57, 9.65], [4.02, 13.32, 10.62], [1.35, 16.94, 11.08], [1.34, 10.82, 12.24], [4.01, 19.08, 13.02], [1.34, 14.04, 13.04], [4.01, 15.86, 13.82], [4.01, 11.9, 14.95], [1.34, 18.33, 15.3], [1.34, 14.37, 16.44], [4.01, 16.19, 17.21], [1.34, 11.16, 17.23], [4.01, 19.41, 18.01], [4.01, 13.29, 19.14], [1.34, 16.94, 19.5], [1.34, 10.82, 20.63], [4.01, 19.08, 21.41], [1.34, 14.04, 21.43], [4.01, 15.86, 22.21], [4.01, 11.9, 23.34], [1.34, 18.33, 23.69], [1.34, 14.37, 24.82], [4.01, 16.19, 25.6], [1.34, 11.16, 25.62], [4.01, 19.38, 26.32], [4.02, 13.38, 27.46], [1.34, 16.9, 27.98], [1.34, 10.67, 29.0], [4.01, 19.04, 29.66], [1.33, 14.04, 29.83], [4.01, 16.22, 30.94], [4.01, 12.45, 31.19], [4.01, 16.98, 42.96], [5.29, 18.99, 43.17], [2.74, 14.96, 43.19], [1.34, 14.97, 41.15], [2.67, 16.99, 41.12], [0.0, 16.99, 41.12], [4.02, 16.99, 39.09], [0.01, 14.97, 39.09], [2.66, 19.0, 39.09], [1.34, 14.98, 37.08], [2.69, 17.0, 37.02], [5.33, 17.0, 37.02], [4.01, 16.98, 34.94], [5.33, 14.96, 35.08], [2.69, 14.96, 35.08], [1.34, 14.82, 33.14], [2.62, 16.9, 32.91], [0.05, 16.91, 32.9], [4.01, 0.86, 42.96], [5.29, 2.87, 43.17], [2.74, 18.99, 43.19], [1.34, 19.0, 41.15], [2.67, 0.86, 41.12], [0.0, 0.86, 41.12], [4.02, 0.86, 39.09], [0.01, 19.0, 39.09], [2.66, 2.88, 39.09], [1.34, 19.0, 37.0], [2.67, 0.86, 37.04], [5.35, 0.86, 37.04], [4.01, 0.87, 35.0], [0.04, 19.0, 34.85], [2.63, 19.0, 34.85], [1.33, 19.0, 32.79], [2.58, 0.94, 33.03], [0.09, 0.94, 33.03], [4.01, 4.89, 42.96], [5.29, 6.9, 43.17], [2.74, 2.87, 43.19], [1.34, 2.88, 41.15], [2.67, 4.89, 41.12], [0.0, 4.89, 41.12], [4.02, 4.89, 39.09], [0.01, 2.88, 39.09], [2.66, 6.91, 39.09], [1.34, 2.88, 37.07], [2.68, 4.89, 37.06], [5.34, 4.89, 37.06], [4.01, 4.94, 35.0], [5.33, 2.91, 35.07], [2.69, 2.91, 35.07], [1.34, 3.05, 33.13], [2.68, 5.07, 33.01], [5.34, 5.08, 33.0], [4.01, 8.92, 42.96], [5.29, 10.93, 43.17], [2.74, 6.9, 43.19], [1.34, 6.91, 41.15], [2.67, 8.92, 41.12], [0.0, 8.93, 41.12], [4.02, 8.92, 39.09], [0.01, 6.91, 39.09], [2.66, 10.94, 39.09], [1.34, 6.89, 37.06], [2.64, 8.92, 37.13], [0.02, 8.92, 37.12], [4.01, 8.91, 35.13], [0.04, 6.93, 34.97], [2.63, 6.93, 34.96], [1.34, 7.07, 32.93], [2.5, 8.92, 33.44], [0.17, 8.92, 33.44], [4.01, 12.95, 42.96], [5.29, 14.96, 43.17], [2.74, 10.93, 43.19], [1.34, 10.94, 41.15], [2.67, 12.95, 41.12], [0.0, 12.96, 41.12], [4.02, 12.95, 39.09], [0.01, 10.94, 39.09], [2.66, 14.97, 39.09], [1.34, 10.95, 37.1], [2.66, 12.96, 37.11], [0.01, 12.96, 37.1], [4.01, 12.92, 35.1], [0.02, 10.91, 35.05], [2.65, 10.92, 35.06], [1.34, 10.81, 33.08], [2.66, 12.81, 33.15], [0.01, 12.81, 33.15]], "relaxed_positions_A": [[1.34, 8.2, 7.21], [1.34, 4.12, 7.7], [4.02, 6.24, 8.48], [1.34, 1.13, 8.93], [4.02, 9.5, 9.65], [4.02, 3.24, 10.62], [1.35, 6.86, 11.08], [1.34, 0.74, 12.24], [4.01, 9.0, 13.02], [1.34, 3.96, 13.04], [4.01, 5.78, 13.82], [4.01, 1.82, 14.95], [1.34, 8.25, 15.3], [1.34, 4.3, 16.44], [4.01, 6.12, 17.21], [1.34, 1.08, 17.23], [4.01, 9.33, 18.01], [4.01, 3.21, 19.14], [1.34, 6.86, 19.5], [1.34, 0.74, 20.63], [4.01, 9.0, 21.41], [1.34, 3.96, 21.43], [4.01, 5.78, 22.21], [4.01, 1.82, 23.34], [1.34, 8.25, 23.69], [1.34, 4.3, 24.82], [4.01, 6.12, 25.6], [1.34, 1.08, 25.62], [4.01, 9.29, 26.49], [4.01, 3.19, 27.48], [1.34, 6.72, 28.14], [1.34, 0.6, 28.88], [4.01, 8.89, 30.18], [1.34, 3.76, 29.88], [4.01, 5.47, 31.03], [4.01, 1.62, 31.25], [1.34, 18.28, 7.21], [1.34, 14.2, 7.7], [4.02, 16.32, 8.48], [1.34, 11.2, 8.93], [4.02, 19.57, 9.65], [4.02, 13.32, 10.62], [1.35, 16.94, 11.08], [1.34, 10.82, 12.24], [4.01, 19.08, 13.02], [1.34, 14.04, 13.04], [4.01, 15.86, 13.82], [4.01, 11.9, 14.95], [1.34, 18.33, 15.3], [1.34, 14.37, 16.44], [4.01, 16.19, 17.21], [1.34, 11.16, 17.23], [4.01, 19.41, 18.01], [4.01, 13.29, 19.14], [1.34, 16.94, 19.5], [1.34, 10.82, 20.63], [4.01, 19.08, 21.41], [1.34, 14.04, 21.43], [4.01, 15.86, 22.21], [4.01, 11.9, 23.34], [1.34, 18.33, 23.69], [1.34, 14.37, 24.82], [4.01, 16.19, 25.6], [1.34, 11.16, 25.62], [4.01, 19.38, 26.3], [4.01, 13.38, 27.51], [1.34, 16.89, 28.01], [1.34, 10.64, 29.04], [4.01, 19.03, 29.59], [1.34, 14.01, 29.9], [4.01, 16.24, 31.01], [4.01, 12.41, 31.28], [4.01, 17.0, 42.87], [5.28, 19.01, 43.08], [2.73, 14.98, 43.1], [1.34, 14.99, 41.06], [2.67, 17.01, 41.03], [0.0, 17.01, 41.03], [4.01, 17.01, 39.0], [0.01, 14.99, 39.0], [2.66, 19.02, 39.0], [1.34, 14.99, 37.06], [2.68, 17.01, 37.0], [5.34, 17.01, 37.0], [4.01, 16.99, 34.96], [5.32, 14.97, 35.09], [2.7, 14.97, 35.09], [1.34, 14.85, 33.22], [2.62, 16.91, 32.97], [0.05, 16.91, 32.97], [4.01, 0.88, 42.87], [5.28, 2.89, 43.08], [2.73, 19.01, 43.1], [1.34, 19.02, 41.06], [2.67, 0.88, 41.03], [0.0, 0.88, 41.03], [4.01, 0.88, 39.0], [0.01, 19.02, 39.0], [2.66, 2.9, 39.0], [1.34, 19.02, 36.98], [2.67, 0.88, 37.02], [5.35, 0.88, 37.02], [4.01, 0.9, 35.02], [0.0, 19.02, 34.89], [2.67, 19.02, 34.89], [1.34, 19.01, 32.94], [2.58, 0.96, 33.08], [0.09, 0.96, 33.08], [4.01, 4.91, 42.87], [5.28, 6.92, 43.08], [2.73, 2.89, 43.1], [1.34, 2.9, 41.06], [2.67, 4.91, 41.03], [0.0, 4.92, 41.03], [4.01, 4.91, 39.0], [0.01, 2.9, 39.0], [2.66, 6.93, 39.0], [1.34, 2.9, 37.06], [2.67, 4.91, 37.03], [5.35, 4.91, 37.03], [4.01, 4.96, 35.0], [5.32, 2.94, 35.09], [2.7, 2.94, 35.09], [1.34, 3.05, 33.22], [2.66, 5.08, 33.08], [5.37, 5.08, 33.08], [4.01, 8.94, 42.87], [5.28, 10.95, 43.08], [2.73, 6.92, 43.1], [1.34, 6.93, 41.06], [2.67, 8.94, 41.03], [0.0, 8.95, 41.03], [4.01, 8.94, 39.0], [0.01, 6.93, 39.0], [2.66, 10.96, 39.0], [1.34, 6.91, 37.05], [2.64, 8.94, 37.07], [0.04, 8.94, 37.07], [4.01, 8.93, 35.09], [0.03, 6.95, 34.98], [2.64, 6.95, 34.98], [1.34, 7.1, 33.0], [2.53, 8.96, 33.41], [0.15, 8.96, 33.41], [4.01, 12.97, 42.87], [5.28, 14.98, 43.08], [2.73, 10.95, 43.1], [1.34, 10.96, 41.06], [2.67, 12.98, 41.03], [0.0, 12.98, 41.03], [4.01, 12.98, 39.0], [0.01, 10.96, 39.0], [2.66, 14.99, 39.0], [1.34, 10.97, 37.09], [2.65, 12.99, 37.08], [0.02, 12.99, 37.08], [4.01, 12.96, 35.09], [-0.01, 10.94, 35.09], [2.68, 10.94, 35.09], [1.34, 10.87, 33.23], [2.64, 12.85, 33.2], [0.03, 12.85, 33.2]], "largest_force_eV_per_A": 0.026}, "run_times": ["structure search with the learned potential PET-MAD and D3 (162 atoms): 192 s on 16 vCPUs (Intel Xeon).", "r²SCAN+rVV10 potentials and edges of a bulk crystal in our DFT code (12 atoms): 5 s on 16 vCPUs (AMD EPYC).", "HSE06 band edges of a bulk crystal in our DFT code (12 atoms): 15 s on 16 vCPUs (Intel Xeon).", "r²SCAN+rVV10 relaxation of a slab in our DFT code, 3 runs (72 to 162 atoms): 97 to 631 s each on 16 vCPUs (AMD EPYC, Intel Xeon).", "r²SCAN+rVV10 single point of a slab in our DFT code, 3 runs (72 to 162 atoms): 53 to 332 s each on 16 vCPUs (AMD EPYC, Intel Xeon)."]}